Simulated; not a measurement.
{"property": "nucleation of a metal on a surface: a small cluster, flat against heaped", "metal": "Al", "atoms": 6, "substrate": "hydroxylated α-Al₂O₃(0001), with 15.3 bridging OH per nm²", "series": ["Al clusters on hydroxylated α-Al₂O₃(0001), with 15.3 bridging OH per nm², by the number of atoms", "Clusters of 6 atoms on hydroxylated α-Al₂O₃(0001), with 15.3 bridging OH per nm², by the metal", "Clusters of 6 Al atoms, by the substrate"], "slab": "The slab was cut from the bulk crystal, with 4 Al–O₃–Al layers, of which the lowest is held. Each outer Al was replaced by three H. Its back is bare and relaxed. Its cell has 154 atoms.", "method": "Plane-wave PAW DFT, with a dipole correction, a 2×2 k-mesh and 0.03 eV of Gaussian smearing, from which the energies are extrapolated to none. r²SCAN+rVV10 (cutoff 570 eV) chose the structures. PBEsol (510 eV) and rev-vdW-DF2 (510 eV) relaxed those again wherever they give a value, with no wider search. All are on r²SCAN+rVV10's lattice. HSE06+D3(BJ) (510 eV) gives single points on r²SCAN+rVV10's structures. In the DFT code each final energy had a search for lower electronic states with collinear spins, which doesn't try every magnetic order. There is no spin–orbit, zero-point or thermal term, and no vibrations were calculated. The free atom is in each method's lowest state, which needn't be the real atom's.", "search": "The learned potentials PET-MAD-S v1.6.0 and PET-OMat-S v1.0.0 (with D3) and a third one relaxed 490 random, grown and altered starts, and any that split or came within 4.3 Å of its periodic image was dropped. r²SCAN+rVV10 at 450 eV on a 1×1 k-mesh shifted off Γ began to relax 19 of their low structures, and went on with 6, of which 3 had the full settings. A potential also chose some of the relaxations' steps, but every structure here ends on DFT's own forces (at most 0.06 eV/Å, or 0.08 in the other relaxed methods). In PBEsol the lone adatom is a lower one, at another site or spin than the one that is printed, from a separate search for its diffusion in the same cell. The clusters had no such search, so that is left out of the agreement on the binding's sign.", "definitions": "A cluster is heaped if an atom sits on top of others, or stands over 1.2 Å above one and clearly further from the slab, so an upright one counts. Any other is called flat, and can be tilted, puckered or even three-dimensional. Either may be a saddle. One under which a bond of the slab has parted counts apart, as reacted. Reactions, alloying and defects weren't searched for. But for their difference, the energies are of the lower of flat and heaped, and a positive binding is a gain.", "known_errors": "This method missed our own marks against measurements. In r²SCAN+rVV10, dimers' binding on metals had a median error of 47% (0.09 eV; always guessing the measured median gives 34%), too strong in 6 of 14, with the right sign in 10 of 11 changes over 0.1 eV. Lone atoms' binding, nearly all on metals, had a median error of 26% (0.53 eV; always guessing the measured median gives 15%), too strong in 21 of 26, with the right sign in 48 of 62 changes over 0.1 eV. Whether the flat cluster of six is the lower gave the observed wetting in 50 of 59 pairs, and wrongly said 'wets' in 9 and 'does not wet' in 0, while guessing that metals alone are wetted gets 50. No nitride, silica or passivated face was among these. A search of twice the effort from another seed, on 25 random pairs of this sort, ended over 0.1 eV lower for 8 of 129 structures and as much higher for 1 (by at most 1.2 eV, or 11% of that one's binding against free atoms). It found 6 forms that the first hadn't, and missed 3. With a denser mesh (and a metal one layer thicker) or a wider sheet, the binding per atom of 12 clusters of four against free atoms moved by at most 0.09 eV (2%). Heaped less flat moved by at most 0.11 eV (10% of its mean size), but for one case whose new search missed the lowest heap, by 2.0 eV.", "doubts": ["Some of these results are doubtful; see the notes after them."], "note": "Its flat form's atoms differ in height by 1.1 Å, so that form isn't a level layer.", "energies_eV": {"heaped less flat, for the whole cluster (positive if flat is lower)": {"r²SCAN+rVV10": -1.58, "PBEsol": -1.53, "rev-vdW-DF2": -1.32, "HSE06+D3(BJ)": -1.61}, "binding per atom, against lone adatoms": {"r²SCAN+rVV10": 1.29, "PBEsol": 1.28, "rev-vdW-DF2": 1.14, "HSE06+D3(BJ)": 1.13}, "binding of the last atom, against a lone adatom": {"r²SCAN+rVV10": 1.84, "PBEsol": 1.9, "rev-vdW-DF2": 1.62}, "energy per atom over the bulk metal": {"r²SCAN+rVV10": 1.13, "PBEsol": 1.14, "rev-vdW-DF2": 0.97}, "binding per atom, against free atoms": {"r²SCAN+rVV10": 2.61, "PBEsol": 2.67, "rev-vdW-DF2": 2.37, "HSE06+D3(BJ)": 2.57}, "binding against two clusters, of 4 and 2 atoms": {"r²SCAN+rVV10": 3.23, "PBEsol": 3.38, "rev-vdW-DF2": 3.03, "HSE06+D3(BJ)": 3.06}, "binding against two clusters, of 3 and 3 atoms": {"r²SCAN+rVV10": 2.54, "PBEsol": 2.61, "rev-vdW-DF2": 2.41}}, "agreement_on_the_sign": {"heaped less flat, for the whole cluster (positive if flat is lower)": "all 4 methods agree", "binding per atom, against lone adatoms": "all 3 methods agree"}, "reacted_over_the_lowest_intact_in_r²SCAN+rVV10_eV": -1.19, "structures_in_r²SCAN+rVV10": {"surface_cell_ang": [[12.58, 0.0], [-6.29, 10.89]], "flat": {"shape": "three-dimensional", "raised_atoms": 0, "distances_between_neighbours_ang": [2.51, 2.56, 2.61, 2.62, 2.62, 2.62, 2.7, 2.74, 2.81], "each_atom's_nearest_in_the_slab_ang": ["H 2.69, H 2.76", "H 2.47, H 2.71", "H 2.59, H 2.68", "O 1.98", "O 2.05", "O 2.00"], "heights_over_the_clean_slab's_highest_atom_but_H_ang": [3.08, 3.14, 3.04, 2.07, 2.11, 2.11], "largest_move_of_a_slab_atom_but_H_ang": 0.15, "atoms'_Hirshfeld_moments_muB": [0.1, 0.0, 0.0, -0.6, 0.1, 0.4], "moment_of_the_cell_muB": 0.0, "highest_filled_and_lowest_empty_level_on_the_mesh_from_the_vacuum_eV": [-4.2, -3.45], "binding_within_the_cluster_lifted_off_and_frozen_eV": 11.43, "binding_of_that_frozen_cluster_to_the_slab_eV": 2.67, "distance_to_its_periodic_image_ang": 8.0, "atoms_from_its_middle_ang": ["Al -0.88 1.07 0.49", "Al -0.47 -1.41 0.55", "Al 1.55 0.26 0.45", "Al 1.80 -2.15 -0.52", "Al -2.92 -0.49 -0.48", "Al 0.91 2.71 -0.49"], "nearest_slab_atoms_ang": ["O 1.89 -2.01 -2.50", "O 1.01 2.63 -2.49", "O -2.58 -0.47 -2.50", "H 1.77 3.25 -2.64", "H 2.64 -1.37 -2.63", "H -0.61 -2.31 -1.74", "H -5.05 -0.72 -1.72", "H -1.81 0.14 -2.63", "H -4.20 1.34 -1.71", "H -0.52 4.49 -1.71", "H 0.21 -0.13 -1.74", "H 3.03 0.71 -1.75", "H -1.53 2.44 -1.73", "H 3.91 -3.86 -1.73", "H 1.39 -4.88 -1.73", "H -3.09 -3.38 -1.74", "O -5.21 -0.89 -2.67", "H 2.11 5.41 -1.72", "O -4.31 1.54 -2.65", "O -0.71 4.65 -2.65", "O -0.71 -2.47 -2.70", "Al 2.24 -3.57 -3.51", "O 1.09 -4.65 -2.62", "O -1.62 2.22 -2.67", "H 4.04 2.84 -1.75", "H 4.95 -1.78 -1.73"]}, "heaped": {"shape": "three-dimensional", "raised_atoms": 5, "distances_between_neighbours_ang": [2.49, 2.53, 2.55, 2.61, 2.62, 2.62, 2.66, 2.67, 2.72, 2.74], "each_atom's_nearest_in_the_slab_ang": ["H 3.26", "H 3.01, H 3.43", "H 2.55, H 2.86", "H 2.57, H 2.66", "O 1.90, O 1.94, O 1.98", "H 4.51"], "heights_over_the_clean_slab's_highest_atom_but_H_ang": [3.45, 3.34, 3.19, 3.22, 1.28, 5.0], "largest_move_of_a_slab_atom_but_H_ang": 0.23, "atoms'_Hirshfeld_moments_muB": [0.0, 0.0, 0.0, 0.0, 0.0, 0.0], "moment_of_the_cell_muB": 0.0, "highest_filled_and_lowest_empty_level_on_the_mesh_from_the_vacuum_eV": [-4.3, -3.37], "binding_within_the_cluster_lifted_off_and_frozen_eV": 11.89, "binding_of_that_frozen_cluster_to_the_slab_eV": 3.78, "distance_to_its_periodic_image_ang": 8.8, "atoms_from_its_middle_ang": ["Al 0.47 1.58 0.20", "Al 1.38 -0.98 0.09", "Al -2.00 0.75 -0.06", "Al -1.13 -1.85 -0.03", "Al 1.63 0.70 -1.97", "Al -0.35 -0.20 1.75"], "nearest_slab_atoms_ang": ["O 0.59 -0.18 -3.29", "O 3.04 0.30 -3.23", "O 1.43 2.16 -3.28", "H 0.70 -1.16 -3.27", "H 0.52 2.53 -3.23", "H 3.81 0.92 -3.21", "H -1.53 1.73 -2.36", "H -0.68 -2.83 -2.36", "H -2.10 -0.96 -2.34", "Al 1.68 0.79 -4.72", "H -3.76 1.39 -2.36", "H 2.36 -2.44 -2.35", "H -2.96 -3.01 -2.36"]}, "reacted": {"shape": "three-dimensional", "distances_between_neighbours_ang": [2.57, 2.59, 2.59, 2.63, 2.64, 2.65, 2.7, 2.75, 2.77, 2.95, 3.15], "each_atom's_nearest_in_the_slab_ang": ["H 1.88", "H 3.12", "H 3.16, O 3.38, H 3.41, H 3.47", "O 1.79, O 1.94, O 1.99", "H 1.73, O 1.95", "H 3.49"], "heights_over_the_clean_slab's_highest_atom_but_H_ang": [4.17, 3.66, 3.22, 1.2, 1.97, 4.16], "slab_bonds_parted": {"H–O": 1}, "largest_move_of_a_slab_atom_but_H_ang": 0.22, "bader_charge_e": 2.06, "atoms'_Hirshfeld_moments_muB": [0.0, 0.0, 0.0, 0.0, 0.0, 0.0], "moment_of_the_cell_muB": 0.0, "highest_filled_and_lowest_empty_level_on_the_mesh_from_the_vacuum_eV": [-4.49, -3.19], "distance_to_its_periodic_image_ang": 9.2, "atoms_from_its_middle_ang": ["Al -0.75 1.75 1.11", "Al 1.59 0.62 0.60", "Al 0.37 -1.60 0.16", "Al 1.73 -0.32 -1.86", "Al -1.04 0.33 -1.09", "Al -1.90 -0.77 1.09"], "nearest_slab_atoms_ang": ["H -0.85 2.01 -0.75", "O 1.67 0.89 -3.18", "O 0.82 -1.41 -3.18", "O -1.06 0.57 -3.03", "O 3.28 -1.00 -2.91", "H -0.32 1.21 -3.18", "H 4.03 -0.37 -2.90", "H 0.96 -2.38 -3.11", "Al 1.89 -0.39 -4.52", "H -1.73 -2.07 -2.15", "H -3.56 0.28 -2.19", "H -2.59 2.38 -2.18", "O -1.91 -2.04 -3.11", "Al -0.79 -0.98 -4.04", "H 0.03 3.22 -2.21", "Al 2.74 2.11 -3.92", "O -3.73 0.15 -3.14"]}}, "states_in_HSE06+D3(BJ)": {"flat": {"moment_of_the_cell_muB": 0.0, "highest_filled_and_lowest_empty_level_on_the_mesh_from_the_vacuum_eV": [-4.3, -3.32]}, "heaped": {"moment_of_the_cell_muB": 0.0, "highest_filled_and_lowest_empty_level_on_the_mesh_from_the_vacuum_eV": [-4.45, -3.18]}, "clean slab": {"band_edges_from_the_vacuum_on_a_3x3_mesh_through_Gamma_eV": [-6.32, -0.63]}, "D3's_part_of_heaped_less_flat_which_can_jump_with_coordination_eV": 0.32}, "lone_adatom": {"binding_against_the_free_atom_eV": {"r²SCAN+rVV10": 1.32, "PBEsol": 1.38, "rev-vdW-DF2": 1.23, "HSE06+D3(BJ)": 1.44}, "in_r²SCAN+rVV10": {"each_atom's_nearest_in_the_slab_ang": ["O 1.96"], "heights_over_the_clean_slab's_highest_atom_but_H_ang": [1.98], "largest_move_of_a_slab_atom_but_H_ang": 0.11, "bader_charge_e": 0.26, "atoms'_Hirshfeld_moments_muB": [0.6], "moment_of_the_cell_muB": 1.0, "highest_filled_and_lowest_empty_level_on_the_mesh_from_the_vacuum_eV": [-3.02, -2.02]}}, "free_atom's_unpaired_electrons": {"r²SCAN+rVV10": 1.0, "PBEsol": 1.0, "rev-vdW-DF2": 1.0, "HSE06+D3(BJ)": 1.0}, "bulk_metal_cohesive_energy_eV": {"r²SCAN+rVV10": 3.74, "PBEsol": 3.81, "rev-vdW-DF2": 3.35}, "clean_slab_in_r²SCAN+rVV10": {"band_edges_from_the_vacuum_on_a_3x3_mesh_through_Gamma_eV": [-5.57, -0.57]}, "other_runs": "Those of the lone adatom, the clean slab and the other references are in this pair's record of two atoms, and each smaller cluster's in its own.", "notes_on_the_results": {"doubts": ["Under the flat cluster of 5, a slab atom over 4.5 Å away moved by 1.5 Å, so its energy may include a change of the surface itself.", "The lone adatom is only metastable. A separate search found one that stretches or opens a bond of the surface, and is more strongly bound by 2.10 eV in r²SCAN+rVV10 (61% of its binding), 1.74 eV in PBEsol (56% of its binding) and 1.82 eV in rev-vdW-DF2 (60% of its binding).", "With 3, 5 and 6 Al a reacted structure lies lower in r²SCAN+rVV10, so the intact ones that the energies use are only metastable."]}, "run_times": ["relaxations with a learned potential, and not DFT, 5 runs (160 atoms): 1 to 38 s each on one shared H100.", "search for a cluster's structures on the learned potential PET-MAD-S v1.6.0 (160 atoms): 1,228 s on 8 vCPUs (AMD EPYC).", "search for a cluster's structures on the learned potential PET-OMat-S v1.0.0 (160 atoms): 1,959 s on 8 vCPUs (AMD EPYC).", "r²SCAN+rVV10 points of a first look at a cluster, in the DFT code, 6 runs (160 atoms): 117 to 415 s each on 8 vCPUs (AMD EPYC, AMD EPYC 9755).", "r²SCAN+rVV10 points of a first look at a cluster (first steps chosen on PET-MAD-S v1.6.0, corrected to them), in the DFT code, 8 runs (160 atoms): 128 to 524 s each on 8 vCPUs (AMD EPYC, AMD EPYC 9755, Intel Xeon).", "r²SCAN+rVV10 points of a first look at a cluster (first steps chosen on PET-OMat-S v1.0.0, corrected to them), in the DFT code, 5 runs (160 atoms): 160 to 353 s each on 8 vCPUs (AMD EPYC).", "r²SCAN+rVV10 points that relax a cluster, in the DFT code, 4 runs (160 atoms): 94 to 843 s each on 8 vCPUs (AMD EPYC, Intel Xeon).", "r²SCAN+rVV10 points that relax a cluster (first steps chosen on PET-MAD-S v1.6.0, corrected to them), in the DFT code (160 atoms): 326 s on 8 vCPUs (AMD EPYC).", "r²SCAN+rVV10 points that relax a cluster (first steps chosen on PET-OMat-S v1.0.0, corrected to them), in the DFT code (160 atoms): 408 s on 8 vCPUs (AMD EPYC).", "r²SCAN+rVV10 points that relax a cluster, with the search for lower states, in the DFT code, 3 runs (160 atoms): 541 to 1,888 s each on 16 vCPUs (AMD EPYC 9755, Intel Xeon).", "PBEsol points that relax a cluster, with the search for lower states, in the DFT code, 2 runs (160 atoms): 166 to 345 s each on 16 vCPUs (AMD EPYC).", "rev-vdW-DF2 points that relax a cluster, with the search for lower states, in the DFT code, 2 runs (160 atoms): 332 to 1,685 s each on 16 vCPUs (Intel Xeon, Intel Xeon 6975P-C).", "HSE06+D3(BJ) single point of a cluster on its slab, with the search for lower states, in the DFT code, 2 runs (160 atoms): 2,282 to 4,240 s each on 32 vCPUs (AMD EPYC 9755, Intel Xeon).", "r²SCAN+rVV10 single points of a cluster lifted off its slab, with the search for lower states, in the DFT code, 2 runs (6 atoms): 138 to 232 s each on 8 vCPUs (AMD EPYC 9755)."]}